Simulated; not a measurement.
{"formula": "RbLaCr2O8", "space_group": "P4/nnc", "property": "effective masses", "method": {"name": "r²SCAN without spin–orbit coupling or phonons, as the bare bands' conductivity masses, averaged over each edge's carriers at 300 K", "program": "The DFT code and BoltzTraP2 26.3.1", "known_error": "We have no test on bands as narrow as its holes', whose masses depend strongly on the functional, and whose real carriers often hop as small polarons, while in our tests the electrons' masses of 12 semiconductors were 8% off HSE06's."}, "notes": ["A carrier's mass is the harmonic mean over directions.", "The distance to the next band is the least at one k-point, among the states within 0.1 eV of the edge.", "The remaining notes are on the crystal's structure and ground state.", "In a chromate or an alkali metal's vanadate, the gap in r²SCAN can be too wide, as four were by 15 to 23% in our tests."], "values": {"electron_mass_mₑ": 2.2, "electron_masses_by_direction_mₑ": {"in the ab plane": 2.5, "along c": 1.7}, "electron_density_of_states_mass_mₑ": 2.0, "effective_density_of_conduction_states_at_300_K_per_cm3": 6.9e+19, "conduction_bottom_at": "Γ", "distance_to_the_next_conduction_band_eV": 0.13, "hole_mass_mₑ": 3.2, "hole_masses_by_direction_mₑ": {"in the ab plane": 3.6, "along c": 2.6}, "hole_density_of_states_mass_mₑ": 5.2, "effective_density_of_valence_states_at_300_K_per_cm3": 3e+20, "valence_top_at": "Γ", "distance_to_the_next_valence_band_eV": 0.0}, "structure": {"origin_choice": 2, "cell": {"a": 6.358, "c": 9.236}, "sites": [["Rb", "2a", 0.25, 0.25, 0.25], ["La", "2b", 0.25, 0.25, 0.75], ["Cr", "4d", 0.25, 0.75, 0], ["O", "16k", 0.0649, 0.6514, 0.1034]], "relaxed_in": "r²SCAN", "starting_structure": "a guess, made by putting other elements into another crystal's structure, and relaxing or resizing it with learned potentials"}, "ground_state": {"method": "r²SCAN", "program": "dft", "energy_above_hull_meV_per_atom": 0, "magnetic_order": "none"}, "notes_on_the_results": {"notes": ["Two bands meet at the valence top, to within 5 meV."]}, "run_times": {"this_property": ["r²SCAN single point with band energies, 5 runs (24 atoms, 36 k-points): from 7 s (bands at 33 k-points) to 44 s (bands at 320 k-points) on 16 vCPUs (Intel Xeon), summing to 2.2 min.", "BoltzTraP2, band interpolation and Boltzmann transport (24 atoms, 13 bands, 161 irreducible k-points): 8 s on 4 vCPUs (Intel Xeon).", "Together these used 35 vCPU-minutes."]}}